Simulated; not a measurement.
{"material": "R-3m GeSb₂Te₄(0001) on I-42d SiO₂(110)", "family": "junctions of semiconductors and insulators", "design": {"substrate": "SiO2 I-42d", "film": "GeSb2Te4", "fit": 1}, "method": "One abrupt interface between two stoichiometric slabs in vacuum, at 0 K, with the film strained to the substrate. Indices are on the axes of each space group's standard setting. Each crystal was relaxed beforehand in r²SCAN+rVV10 in VASP. The learned potential PET-MAD ranked its faces and endings, and with D3 chose the arrangement, and but for magnetic metals and some other magnets set the film's thinning and inner displacements and each slab's far face, which DFT holds as they are. r²SCAN+rVV10 in our DFT code (PAW, 480 eV, dipole correction) relaxed up to 6 Å on each side of the interface, and the same atoms of each slab alone, for up to three pairs of endings. The values are those of the pair with the highest work of separation less the cost of its two cuts, which is the potential's less what the bare slabs gain in DFT. That pair's bare substrate is then looked up in a table, made once beforehand, of the slabs that this library's calculations relaxed for the same cut of that face. The lowest in the same cell and on the same k-mesh is taken, unless one on another mesh, or in a smaller cell that tiles this one, is clearly lower. Any with more paired anions is passed over. The table's slab is run as it stands, in this cell and on this k-mesh, and here it's 0.64 J/m² lower than the search's own. So the work of separation, the substrate's bare levels and the dipole are that slab's. The bare film is the search's own, and may not be its lowest. The film is then joined to that slab again, as it is wherever under 0.5 J/m² of work is left. On that build the new cell ends 0.70 J/m² below the first, so it's reported, and its positions from the learned potential are that placing's. The single points of both bare slabs are then that build's too, as are the bulk runs that line the slabs up. HSE06's edges are from an earlier build, and keep the places that they have there against the middle of r²SCAN+rVV10's gap. Band edges are those of the unstrained bulk crystals in HSE06, plus any spin–orbit shift, lined up by the atoms' potentials in each slab's middle, and followed to the interface along any field there. The spin–orbit shifts of GeSb₂Te₄ are HSE06's own, on that build. They're how far the whole zone's edges move, against the mean potential, when the coupling is turned on.", "check_against_measurements": {"summary": "The valence offsets were compared with published measurements on 103 pairs, whatever face was measured, and the conduction offsets on 40, many of them derived from measured gaps. They were 0.91 and 0.93 eV off (root mean square). Half of the valence offsets were within 0.38 eV, but 19 missed by over 1 eV, and the worst by 3.9 eV. Sorted afterwards, those with a face that is said to be made neutral by a partly filled plane, or with a warning of a field, did no better than predicting no change, and those with a gap of over 6 eV were about 1.2 eV off. The work and the dipole are unchecked. About a fifth of the library was added after this comparison: most of its magnets, ordered alloys and semimetals, every crystal of over 24 atoms, and those with Pr, Nd or a noble gas.", "properties": {"valence offset": {"bar": "missed, with a mean error in a change of 0.92 eV, against a bar of 0.35 and 1.76 for predicting no change", "least_change_taken_as_resolved": "0.95 eV"}, "conduction offset": {"bar": "missed, with a mean error in a change of 0.70 eV, against a bar of 0.35 and 1.42 for predicting no change", "least_change_taken_as_resolved": "0.95 eV"}}}, "known_limit": "Our DFT code often warns that a k-mesh, which is shifted off Γ, lacks the crystal's symmetry. For 107 bulk crystals with that warning, the HSE06 gaps were within 0.1 eV of VASP's. Its effect on the slabs is untested.", "warnings": ["GeSb₂Te₄ is a small ordered cell, which stands for a crystal whose mixed atoms are usually disordered. Its gap and band edges may differ from a random one's by a few tenths of an eV.", "Nothing tests how far the two crystals would react in time, or whether this interface could be grown. Other faces, endings or oxygen contents can give very different values."], "caution": "Some of these results are doubtful; see the notes after them.", "substrate": {"formula": "SiO2", "space_group": "I-42d", "lattice_lengths_A": [4.886, 4.886, 7.298], "face": "(110)", "cells_in_the_ending": 1, "outer_planes_before_relaxing": "O, Si at 0.5 Å, O at 1.0 Å, O at 1.7 Å", "on_the_relaxed_bare_face": "each element's outermost atom lies at a depth of 0.0 Å for O and 1.0 Å for Si", "hse06_gap_eV": 7.83, "r2scan_rvv10_gap_without_spin_orbit_coupling_eV": 6.54, "spin_orbit_coupling_included": false, "bare_ionisation_energy_eV": null, "bare_electron_affinity_eV": null}, "film": {"formula": "GeSb2Te4", "space_group": "R-3m", "lattice_lengths_A": [4.26, 4.26, 41.25], "face": "(0001)", "cells_in_the_ending": 1, "outer_planes_before_relaxing": "Te, Sb at 1.7 Å", "on_the_relaxed_bare_face": "each element's outermost atom lies at a depth of 0.0 Å for Te, 1.7 Å for Sb and 5.5 Å for Ge", "note": "The lattice lengths are the unstrained crystal's, and the bare levels the strained film's.", "hse06_gap_eV": 0.12, "r2scan_rvv10_gap_without_spin_orbit_coupling_eV": 0.31, "spin_orbit_coupling_included": true, "bare_ionisation_energy_eV": 4.48, "bare_electron_affinity_eV": 4.35}, "fit": "5 cells of GeSb₂Te₄(0001) on 3 of SiO₂(110), with [10-10] along [001], in 75.6 Å² and 169 atoms; the film is strained by −1.1% and −2.7% in the plane and +2.1% along its normal", "values": {"valence_offset_eV": null, "conduction_offset_eV": null, "work_of_separation_J_per_m2": null, "shortest_distance_across_A": null, "interface_dipole_eV": null, "alignment": null}, "standard_errors": {}, "definitions": {"valence_offset_eV": "The film's valence edge less the substrate's.", "conduction_offset_eV": "The film's conduction edge less the substrate's.", "work_of_separation_J_per_m2": "The energy to part the interface into two relaxed slabs, with the film still strained.", "shortest_distance_across_A": "The shortest distance between an atom of the substrate and one of the film.", "interface_dipole_eV": "How far joining raises the film's levels against the substrate's, from where a common vacuum level puts them."}, "search": ["SiO₂ ends, before relaxing and in one cell of its face, in O, Si at 0.5 Å, O at 1.0 Å, O at 1.7 Å", "GeSb₂Te₄ ends, before relaxing and in one cell of its face, in Te, Sb at 1.7 Å"], "other_endings": [], "bonding": null, "structure": {"cell_A": [[-5.3, 5.017, 0.0], [-4.475, -10.035, 0.0], [0.0, 0.0, 60.48]], "symbols": "O Si O O Si O O Si O O Si O O Si O O Si O O Si O O Si O O Si O O Si O O Si O O Si O O Si O O Si O O Si O O Si O O Si O O Si O O Si O O Si O O Si O O Si O O Si O O Si O O Si O O Si O O Si O O Si O O Si O O Si O O Si O O Si O O Si O Te Sb Te Ge Te Sb Te Te Sb Te Ge Te Sb Te Te Sb Te Ge Te Sb Te Te Sb Te Ge Te Sb Te Te Sb Te Ge Te Sb Te Te Sb Te Ge Te Sb Te Te Sb Te Ge Te Sb Te Te Sb Te Ge Te Sb Te Te Sb Te Ge Te Sb Te Te Sb Te Ge Te Sb Te", "substrate_atoms": 99, "positions_from_the_learned_potential_A": [[-4.02, -2.94, 7.31], [-2.84, -2.54, 8.17], [-2.26, -1.07, 8.45], [-2.02, -3.53, 9.13], [-7.52, -0.03, 9.66], [-4.0, -0.28, 10.19], [-1.49, -0.28, 10.88], [-4.74, -5.02, 11.41], [-4.56, -3.49, 11.9], [-4.7, -0.98, 12.65], [-4.89, -2.51, 13.14], [-1.38, -2.78, 13.63], [-3.89, -2.78, 14.38], [-2.38, -2.51, 14.87], [-2.19, -0.98, 15.36], [-2.05, -3.49, 16.1], [-2.24, -5.02, 16.6], [-4.03, -0.27, 17.09], [-1.51, -0.27, 17.83], [-4.75, -5.02, 18.32], [-4.56, -3.49, 18.81], [-4.7, -0.98, 19.56], [-4.89, -2.51, 20.05], [-1.37, -2.8, 20.57], [-3.88, -2.71, 21.3], [-2.36, -2.6, 21.83], [-2.0, -1.17, 22.5], [-2.17, -3.68, 23.01], [-7.4, -0.13, 23.64], [-3.6, -0.5, 24.49], [-1.07, 0.1, 24.71], [-4.58, -6.49, 24.73], [-4.46, -7.65, 25.92], [-4.3, 2.08, 7.31], [-3.12, 2.48, 8.17], [-7.01, -6.09, 8.45], [-2.29, 1.49, 9.13], [-2.5, -0.03, 9.66], [-8.75, -5.29, 10.19], [-6.24, -5.3, 10.88], [-5.01, -0.0, 11.41], [-4.84, 1.53, 11.9], [-4.97, 4.03, 12.65], [-5.16, 2.51, 13.14], [-6.13, -7.8, 13.63], [-4.16, 2.24, 14.38], [-2.65, 2.51, 14.87], [-6.94, -6.0, 15.36], [-2.32, 1.53, 16.1], [-2.51, 0.0, 16.6], [-8.78, -5.29, 17.09], [-6.26, -5.29, 17.83], [-5.03, 0.0, 18.32], [-4.84, 1.53, 18.81], [-4.97, 4.03, 19.56], [-5.16, 2.51, 20.05], [-6.1, -7.68, 20.68], [-4.18, 2.18, 21.26], [-2.72, 2.46, 21.86], [-7.27, -6.14, 22.57], [-2.52, 1.32, 22.96], [-2.26, -0.09, 23.66], [-8.31, -4.71, 24.72], [-5.88, -5.56, 24.68], [-4.74, 0.56, 24.89], [-4.54, 1.98, 25.36], [-3.75, -7.96, 7.31], [-7.87, -2.54, 8.17], [-7.28, -1.07, 8.45], [-7.04, -3.53, 9.13], [-7.25, -5.05, 9.66], [-3.73, -5.29, 10.19], [-6.51, -0.28, 10.88], [-9.76, -5.02, 11.41], [-4.29, -8.51, 11.9], [-4.43, -6.0, 12.65], [-4.61, -7.53, 13.14], [-6.4, -2.78, 13.63], [-3.61, -7.8, 14.38], [-7.4, -2.51, 14.87], [-7.21, -0.98, 15.36], [-7.08, -3.49, 16.1], [-7.26, -5.02, 16.6], [-3.75, -5.29, 17.09], [-6.54, -0.27, 17.83], [-4.48, -10.03, 18.32], [-4.29, -8.51, 18.81], [-4.43, -6.0, 19.56], [-4.61, -7.53, 20.05], [-6.39, -2.78, 20.51], [-3.53, -7.91, 21.19], [-7.36, -2.64, 21.79], [-7.26, -1.15, 22.4], [-6.83, -3.65, 22.93], [-7.08, -5.03, 23.73], [-3.34, -5.49, 24.6], [-6.11, -0.21, 24.61], [-4.36, -8.85, 24.77], [-4.49, -7.69, 23.59], [-8.36, -6.3, 53.17], [-0.9, -1.94, 51.44], [-4.84, -9.63, 49.39], [-8.39, -6.27, 47.71], [-0.93, -1.92, 45.99], [-4.46, 1.43, 43.94], [-8.4, -6.26, 42.21], [-0.91, -1.93, 39.17], [-4.84, -9.63, 37.44], [-8.38, -6.28, 35.39], [-0.92, -1.92, 33.67], [-4.46, 1.44, 31.99], [-8.4, -6.25, 29.94], [-0.95, -1.89, 28.21], [-6.73, 0.73, 53.17], [-3.75, -4.95, 51.44], [-3.21, -2.6, 49.39], [-6.76, 0.75, 47.71], [-3.78, -4.93, 45.99], [-7.31, -1.58, 43.94], [-6.77, 0.77, 42.21], [-3.76, -4.94, 39.17], [-3.22, -2.6, 37.44], [-6.75, 0.75, 35.39], [-3.77, -4.93, 33.67], [-7.31, -1.57, 31.99], [-6.78, 0.78, 29.94], [-3.8, -4.9, 28.21], [-2.66, -0.28, 53.17], [-4.97, -0.94, 51.44], [-4.44, 1.41, 49.39], [-2.69, -0.25, 47.71], [-5.0, -0.91, 45.99], [-3.23, -2.59, 43.94], [-2.7, -0.24, 42.21], [-4.98, -0.93, 39.17], [-4.44, 1.41, 37.44], [-2.68, -0.26, 35.39], [-4.99, -0.92, 33.67], [-3.24, -2.58, 31.99], [-2.7, -0.23, 29.94], [-5.02, -0.89, 28.21], [-4.28, -7.3, 53.17], [-6.6, -7.96, 51.44], [-6.06, -5.61, 49.39], [-4.31, -7.28, 47.71], [-6.63, -7.94, 45.99], [-4.86, -9.61, 43.94], [-4.32, -7.26, 42.21], [-6.61, -7.96, 39.17], [-6.07, -5.61, 37.44], [-4.31, -7.28, 35.39], [-6.62, -7.94, 33.67], [-4.86, -9.6, 31.99], [-4.33, -7.25, 29.94], [-6.65, -7.91, 28.21], [-5.51, -3.29, 53.17], [-7.82, -3.95, 51.44], [-7.29, -1.6, 49.39], [-5.54, -3.26, 47.71], [-7.85, -3.92, 45.99], [-6.08, -5.6, 43.94], [-5.55, -3.25, 42.21], [-7.83, -3.94, 39.17], [-7.29, -1.6, 37.44], [-5.53, -3.27, 35.39], [-7.84, -3.93, 33.67], [-6.09, -5.59, 31.99], [-5.55, -3.24, 29.94], [-7.87, -3.9, 28.21]], "relaxed_positions_A": [[-4.02, -2.94, 7.31], [-2.84, -2.54, 8.17], [-2.26, -1.07, 8.45], [-2.02, -3.53, 9.13], [-7.52, -0.03, 9.66], [-4.0, -0.28, 10.19], [-1.49, -0.28, 10.88], [-4.74, -5.02, 11.41], [-4.56, -3.49, 11.9], [-4.7, -0.98, 12.65], [-4.89, -2.51, 13.14], [-1.38, -2.78, 13.63], [-3.89, -2.78, 14.38], [-2.38, -2.51, 14.87], [-2.19, -0.98, 15.36], [-2.05, -3.49, 16.1], [-2.24, -5.02, 16.6], [-4.03, -0.27, 17.09], [-1.51, -0.27, 17.83], [-4.75, -5.02, 18.32], [-4.56, -3.49, 18.81], [-4.7, -0.98, 19.56], [-4.89, -2.51, 20.05], [-1.37, -2.74, 20.59], [-3.88, -2.74, 21.3], [-2.37, -2.56, 21.85], [-2.13, -1.12, 22.54], [-2.11, -3.63, 23.02], [-7.32, -0.09, 23.64], [-3.64, -0.54, 24.66], [-1.13, 0.13, 24.72], [-4.59, -6.47, 24.63], [-4.41, -7.63, 25.82], [-4.3, 2.08, 7.31], [-3.12, 2.48, 8.17], [-7.01, -6.09, 8.45], [-2.29, 1.49, 9.13], [-2.5, -0.03, 9.66], [-8.75, -5.29, 10.19], [-6.24, -5.3, 10.88], [-5.01, -0.0, 11.41], [-4.84, 1.53, 11.9], [-4.97, 4.03, 12.65], [-5.16, 2.51, 13.14], [-6.13, -7.8, 13.63], [-4.16, 2.24, 14.38], [-2.65, 2.51, 14.87], [-6.94, -6.0, 15.36], [-2.32, 1.53, 16.1], [-2.51, 0.0, 16.6], [-8.78, -5.29, 17.09], [-6.26, -5.29, 17.83], [-5.03, 0.0, 18.32], [-4.84, 1.53, 18.81], [-4.97, 4.03, 19.56], [-5.16, 2.51, 20.05], [-6.08, -7.75, 20.72], [-4.17, 2.17, 21.24], [-2.72, 2.43, 21.88], [-7.23, -6.11, 22.5], [-2.65, 1.36, 23.06], [-2.41, -0.07, 23.74], [-8.38, -4.74, 24.6], [-5.92, -5.56, 24.67], [-4.79, 0.3, 25.47], [-4.53, 1.77, 25.89], [-3.75, -7.96, 7.31], [-7.87, -2.54, 8.17], [-7.28, -1.07, 8.45], [-7.04, -3.53, 9.13], [-7.25, -5.05, 9.66], [-3.73, -5.29, 10.19], [-6.51, -0.28, 10.88], [-9.76, -5.02, 11.41], [-4.29, -8.51, 11.9], [-4.43, -6.0, 12.65], [-4.61, -7.53, 13.14], [-6.4, -2.78, 13.63], [-3.61, -7.8, 14.38], [-7.4, -2.51, 14.87], [-7.21, -0.98, 15.36], [-7.08, -3.49, 16.1], [-7.26, -5.02, 16.6], [-3.75, -5.29, 17.09], [-6.54, -0.27, 17.83], [-4.48, -10.03, 18.32], [-4.29, -8.51, 18.81], [-4.43, -6.0, 19.56], [-4.61, -7.53, 20.05], [-6.39, -2.78, 20.5], [-3.51, -7.85, 21.18], [-7.34, -2.59, 21.78], [-7.15, -1.11, 22.4], [-6.82, -3.62, 22.93], [-7.09, -5.02, 23.67], [-3.37, -5.45, 24.46], [-6.15, -0.17, 24.73], [-4.4, -8.85, 24.67], [-4.58, -7.68, 23.5], [-8.38, -6.32, 52.97], [-0.92, -1.96, 51.23], [-4.86, -9.64, 49.19], [-8.41, -6.29, 47.5], [-0.95, -1.93, 45.78], [-4.48, 1.41, 43.74], [-8.42, -6.28, 42.0], [-0.93, -1.95, 38.97], [-4.87, -9.64, 37.24], [-8.4, -6.29, 35.19], [-0.94, -1.94, 33.47], [-4.48, 1.41, 31.81], [-8.47, -6.33, 29.72], [-0.95, -1.89, 27.89], [-6.76, 0.71, 52.97], [-3.77, -4.97, 51.23], [-3.24, -2.62, 49.19], [-6.79, 0.73, 47.5], [-3.8, -4.94, 45.78], [-7.33, -1.6, 43.74], [-6.8, 0.75, 42.0], [-3.78, -4.96, 38.97], [-3.24, -2.62, 37.24], [-6.78, 0.73, 35.19], [-3.79, -4.95, 33.47], [-7.32, -1.59, 31.79], [-6.8, 0.8, 29.66], [-3.82, -4.93, 28.03], [-2.68, -0.29, 52.97], [-5.0, -0.95, 51.23], [-4.46, 1.39, 49.19], [-2.71, -0.27, 47.5], [-5.03, -0.93, 45.78], [-3.26, -2.6, 43.74], [-2.72, -0.26, 42.0], [-5.01, -0.95, 38.97], [-4.47, 1.4, 37.24], [-2.7, -0.27, 35.19], [-5.02, -0.94, 33.47], [-3.22, -2.62, 31.77], [-2.69, -0.27, 29.6], [-5.04, -0.93, 27.84], [-4.31, -7.32, 52.97], [-6.62, -7.98, 51.23], [-6.09, -5.63, 49.19], [-4.34, -7.29, 47.5], [-6.65, -7.95, 45.78], [-4.88, -9.63, 43.74], [-4.35, -7.28, 42.0], [-6.63, -7.97, 38.97], [-6.09, -5.63, 37.24], [-4.33, -7.3, 35.19], [-6.64, -7.96, 33.47], [-4.92, -9.62, 31.76], [-4.36, -7.33, 29.69], [-6.68, -7.92, 27.98], [-5.53, -3.3, 52.97], [-7.85, -3.96, 51.23], [-7.31, -1.62, 49.19], [-5.56, -3.28, 47.5], [-7.88, -3.94, 45.78], [-6.11, -5.61, 43.74], [-5.57, -3.27, 42.0], [-7.86, -3.96, 38.97], [-7.32, -1.61, 37.24], [-5.55, -3.28, 35.19], [-7.87, -3.95, 33.47], [-6.11, -5.59, 31.73], [-5.6, -3.38, 29.85], [-7.84, -3.99, 28.07]], "largest_force_eV_per_A": 0.063}, "notes_on_the_results": {"warnings": ["Spin–orbit coupling may close or invert GeSb₂Te₄'s gap, so its edges may be out by a few tenths of an eV.", "The joined cell has rearranged, moving an atom of O in SiO₂ by 2.6 Å, and another search could end elsewhere.", "Alone, the slab of SiO₂ has rearranged, moving an atom of O by 2.6 Å. Its bare levels are that slab's, and the work is measured against it.", "The comparison with measurements had each search's own bare slabs and joined cell, so it doesn't test a work that is found this way.", "The comparison with measurements had no search of the whole zone, and took every spin–orbit shift from r²SCAN, so it doesn't test how the edges of GeSb₂Te₄ are found here."], "why_null": "Values of bare_ionisation_energy_eV, bare_electron_affinity_eV, valence_offset_eV, conduction_offset_eV, work_of_separation_J_per_m2, interface_dipole_eV, alignment, shortest_distance_across_A and bonding that aren't known to be sound are left out."}, "run_times": ["structure search with the learned potential PET-MAD and D3 (169 atoms): 412 s on 16 vCPUs (AMD EPYC).", "r²SCAN+rVV10 potentials and edges of a bulk crystal in our DFT code, 2 runs (6 to 7 atoms): 6 to 18 s each on 16 vCPUs (AMD EPYC, Intel Xeon).", "HSE06 band edges of a bulk crystal in our DFT code, 2 runs (6 to 7 atoms): 8 to 31 s each on 16 vCPUs (AMD EPYC).", "r²SCAN+rVV10 relaxation of a slab in our DFT code, 3 runs (70 to 169 atoms): 44 to 868 s each on 16 vCPUs (Intel Xeon).", "r²SCAN+rVV10 single point of a slab in our DFT code, 3 runs (70 to 169 atoms): 41 to 335 s each on 16 vCPUs (Intel Xeon).", "r²SCAN+rVV10 single point of the table's slab in our DFT code (99 atoms): 28 s on 16 vCPUs (AMD EPYC).", "r²SCAN+rVV10 single point of a slab in our DFT code, 2 runs (169 atoms): 220 to 270 s each on 16 vCPUs (Intel Xeon).", "r²SCAN+rVV10 single point of a slab in our DFT code, 2 runs (70 to 99 atoms): 101 to 124 s each on 8 vCPUs (Intel Xeon).", "potentials and band edges of a bulk crystal in our DFT code, in r²SCAN+rVV10, 2 runs (6 to 7 atoms): 9 to 13 s each on 16 vCPUs (AMD EPYC, Intel Xeon).", "search of a film's placings with the learned potential PET-MAD and D3 (169 atoms): 82 s on 16 vCPUs (Intel Xeon).", "r²SCAN+rVV10 relaxation of a slab in our DFT code (169 atoms): 1,041 s on 16 vCPUs (Intel Xeon).", "HSE06 band edges of SiO₂, at listed points and over the zone, in our DFT code (6 atoms): 9 s on 16 vCPUs (AMD EPYC).", "HSE06 band edges of GeSb₂Te₄, at listed points and over the zone, in our DFT code (7 atoms): 35 s on 16 vCPUs (Intel Xeon).", "HSE06 band edges of GeSb₂Te₄ over the zone, without and with spin–orbit coupling, each started from r²SCAN, in our DFT code (7 atoms): 131 s on 16 vCPUs (Intel Xeon)."]}